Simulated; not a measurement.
{"formula": "Ca2BeGe2O7", "space_group": "P-42_1m", "property": "effective masses", "method": {"name": "r²SCAN without spin–orbit coupling or phonons, as the bare bands' conductivity masses, averaged over each edge's carriers at 300 K", "program": "The DFT code and BoltzTraP2 26.3.1", "known_error": "We have no test on bands as narrow as its holes', whose masses depend strongly on the functional, and whose real carriers often hop as small polarons, while in our tests the electrons' masses of 12 semiconductors were 8% off HSE06's."}, "notes": ["A carrier's mass is the harmonic mean over directions.", "The distance to the next band is the least at one k-point, among the states within 0.1 eV of the edge.", "Coordinates of k are in the reciprocal axes of the conventional cell.", "The remaining notes are on the crystal's structure and ground state.", "The gap in r²SCAN is typically 20 to 30% too narrow, by our tests."], "values": {"electron_mass_mₑ": 0.47, "electron_masses_by_direction_mₑ": {"in the ab plane": 0.47, "along c": 0.49}, "electron_density_of_states_mass_mₑ": 0.47, "effective_density_of_conduction_states_at_300_K_per_cm3": 8e+18, "conduction_bottom_at": "Γ", "distance_to_the_next_conduction_band_eV": 1.96, "hole_mass_mₑ": 4.3, "hole_masses_by_direction_mₑ": {"in the ab plane": 3.1, "along c": 21}, "hole_density_of_states_mass_mₑ": 13, "effective_density_of_valence_states_at_300_K_per_cm3": 1.2e+21, "valence_top_at": "near k = (0.29, 0.29, 0.47)", "distance_to_the_next_valence_band_eV": 0.0}, "structure": {"cell": {"a": 7.56, "c": 5.15}, "sites": [["Ca", "4e", 0.163, 0.663, 0.4832], ["Be", "2a", 0, 0, 0], ["Ge", "4e", 0.3481, 0.8481, 0.0294], ["O", "2c", 0, 0.5, 0.8199], ["O", "4e", 0.3605, 0.8605, 0.6953], ["O", "8f", 0.0913, 0.1516, 0.8152]], "relaxed_in": "r²SCAN", "starting_structure": "a guess, made by putting other elements into another crystal's structure, and relaxing or resizing it with learned potentials"}, "ground_state": {"method": "r²SCAN", "program": "dft", "energy_above_hull_meV_per_atom": 0, "magnetic_order": "none"}, "run_times": {"this_property": ["r²SCAN single point with band energies, 6 runs (24 atoms, 45 k-points): from 9 s (bands at 30 k-points) to 89 s (bands at 320 k-points) on 16 vCPUs (Intel Xeon), summing to 4.9 min.", "r²SCAN single point with band energies (24 atoms, 45 k-points, bands at 1 k-point): 24 s on 4 vCPUs (Intel Xeon).", "BoltzTraP2, band interpolation and Boltzmann transport (24 atoms, 7 bands, 661 irreducible k-points): 11 s on 4 vCPUs (AMD EPYC).", "Together these used 81 vCPU-minutes."]}}